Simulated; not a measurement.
{"formula": "Ba6Si5N2", "space_group": "Pmmn", "property": "orbital make-up of the electronic states", "method": {"name": "r²SCAN, with Löwdin's projections of the states", "program": "our DFT code", "known_error": "In our tests on 61 crystals, our DFT code and VASP agreed within 0.05 eV on a centre and 1 point on a share nine times in ten, but another choice of orbitals often changes a share by 10 to 60% of itself, and typically moves a centre by 0.1 eV, or by 0.3 for an early metal's d and 0.7 for a metal's p."}, "notes": ["Our DFT code projects the states on free atoms' orbitals, made orthogonal by Löwdin's method, and our own script averages over energy, so counts and shares are approximate.", "A shell's centre is the mean energy of the middle 80% of its filled states, over all its element's atoms, and its marks are the means around their 10% and 90% points. Its count includes its share of the bonds, so a formally empty shell has one too.", "What a shell has below the lowest energy that is counted, as in the 2s bands of N, O and F, is left out, so its count can be short.", "Energies are from the Fermi level, and states are counted down to −12 eV, or −17 for Ba 5p. A shell may have gaps between its marks, so its centre is a mean and needn't be a level. Weight in a distant band can pull a mark far out, and the centre too.", "Densities of states are of both spins, and are converged to about 5%, except beside narrow peaks and in dips. Those at the Fermi level are averaged over about 0.1 eV, so beside a steep edge they take in its tail.", "The rest of the states lies in shells that aren't named, such as most elements' outer s, or in no orbital, as between the atoms. Most metals' empty p shells aren't projected on, so their neighbours' counts and shares take in part of that weight.", "The empty d shell of Ba is projected on for the shares, and not for the counts.", "The d shell of Ba is wide enough to take in part of the neighbours' states, so its weight at the Fermi level can be too high.", "These states are calculated without spin–orbit coupling, which would split Ba 5p."], "structure": {"origin_choice": 2, "cell": {"a": 4.097, "b": 18.849, "c": 9.63}, "sites": [["Ba", "2a", 0.25, 0.25, 0.2475], ["Ba", "2b", 0.25, 0.75, 0.3554], ["Ba", "4e", 0.25, 0.0664, 0.6125], ["Ba", "4e", 0.25, 0.6105, 0.0328], ["Si", "2a", 0.25, 0.25, 0.8944], ["Si", "4e", 0.25, 0.0603, 0.2463], ["Si", "4e", 0.25, 0.6151, 0.6571], ["N", "4e", 0.25, 0.1734, 0.7936]], "relaxed_in": "r²SCAN", "starting_structure": "a guess, made by putting other elements into another crystal's structure, and relaxing or resizing it with learned potentials"}, "values": {"filled_shells": {"Ba 5p": {"electrons_per_atom": 6.0, "centre_eV": -13.79, "lower_mark_eV": -14.3, "upper_mark_eV": -13.1}, "Si 3p": {"electrons_per_atom": 3.2, "centre_eV": -2.16, "lower_mark_eV": -5.3, "upper_mark_eV": -0.6}, "N 2p": {"electrons_per_atom": 4.5, "centre_eV": -3.0, "lower_mark_eV": -4.9, "upper_mark_eV": -1.5}}, "states_at_the_fermi_level_per_eV_per_atom": 0.21, "mean_states_per_eV_per_atom_in_ranges_from_the_fermi_level": {"−1.5 to 0 eV": 0.44, "−0.3 to 0 eV": 0.33, "0 to 0.3 eV": 0.24, "0 to 1.5 eV": 0.45}, "shares_at_the_fermi_level_percent": {"Ba 5d": 52, "Si 3p": 34, "N 2p": 5, "the rest": 9}, "states_at_the_fermi_level_per_eV_per_atom_of_its_element": {"Ba 5d": 0.24, "Si 3p": 0.18, "N 2p": 0.063}}, "ground_state": {"method": "r²SCAN", "program": "our DFT code", "energy_above_hull_meV_per_atom": 83, "magnetic_order": "none"}, "notes_on_the_results": {"notes": ["Within 1.5 eV of the Fermi level the density of states, per eV and atom and averaged over about 0.1 eV, is highest (0.83) at +0.80 eV. Within 1.5 eV of the Fermi level it is lowest (0.16) at +0.35 eV."]}, "run_times": {"this_property": ["Our DFT code, r²SCAN single point with density of states, 2 runs (26 atoms, 108 k-points, 448-point k-mesh for the density of states): 77 to 96 s each on 16 vCPUs (AMD EPYC).", "Of these, the runs added for the analysis of the shells (methods run: r²SCAN) used 26 vCPU-minutes.", "Of these, the runs added for the analysis of the Fermi level (methods run: r²SCAN) used 21 vCPU-minutes.", "A calculation may also rest on runs that weren't added for it."]}}